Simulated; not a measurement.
{"property": "migration barrier, by several methods", "host": "SrTiO3", "host_structure": "tetragonal", "defect": "vacancy of Sr", "charge": -2, "unpaired_electrons": 0, "definition": "One hop of an atom of Sr into the fully charged vacancy, over the shortest distance between two sites of that element (in r²SCAN's perfect crystal, 3.90 Å), counted from the lower of its two ends. It had one elastic band, and no other path or form was sought, so it needn't be the barrier to long-range diffusion. That charge needn't be the stable one. This hop runs at 90° to the c axis, which lies along z.", "in_every_method": "The structures are r²SCAN's, in fixed supercells on the host's r²SCAN lattice, and the other methods' values are at those. A method shares the doubts of those that it builds on. There is no zero-point, thermal or spin–orbit term, and the two functionals have no added dispersion term. The supercells have no spin polarisation. A charged cell has a uniform background, and no correction, which would nearly cancel in a barrier.", "check_against_measurements": "The measured barriers were in cubic halides, LiH, MgO and SrTiO₃, and all but one were under 1 eV, so they say little of other oxides, nitrides or higher charges, whose errors may be several times as large.", "methods": [{"method": "r²SCAN", "program": "dft", "how": "Plane-wave PAW DFT at 520 eV, in 270 sites. The structures were relaxed with one mean-value k-point, and the value is from single points with 2×2×2 k-points.", "known_error": "It missed 18 measured barriers of vacancies in simple salts and oxides by 0.10 eV on average (at worst 0.34 too low).", "doubts": ["Some of these results are doubtful; see the notes after them."], "barrier_eV": 3.98, "energies_of_the_band's_images_as_relaxed_eV": [0.0, 0.52, 2.34, 3.98, 1.5, 0.02, 0.0], "notes_on_the_results": {"doubts": ["In 80 sites r²SCAN's value is 4.21 eV, so it may not be converged with the cell's size."]}}, {"method": "HSE06", "program": "dft", "how": "r²SCAN's value, plus the change from r²SCAN to HSE06 in self-consistent single points, in 80 sites at 520 eV with 2×2×2 k-points.", "known_error": "It missed 18 measured barriers of vacancies in simple salts and oxides by 0.12 eV on average (at worst 0.38 too low).", "doubts": ["Some of these results are doubtful; see the notes after them."], "barrier_eV": 3.79, "notes_on_the_results": {"doubts": ["r²SCAN's value in the smaller cell, where this and the later corrections are taken, differs from the larger cell's by 0.23 eV."]}}, {"method": "RPA+ on r²SCAN's orbitals", "program": "dft", "how": "r²SCAN's value, plus the change from r²SCAN to exact exchange with random-phase correlation and a local short-range correction, evaluated once on r²SCAN's orbitals. That is for the whole cell of 80 sites at 500 eV, without the cores' correlation, at the one k-point (½, ½, 0).", "known_error": "It missed 18 measured barriers of vacancies in simple salts and oxides by 0.09 eV on average (at worst 0.33 too low). Another k-point moved its change by up to 0.24 eV in a test with a small gap, and by 0.03 or less in four others.", "barrier_eV": 4.08, "each_run_with_its_scf": ["14.9 minutes on 32 vCPUs, with 20 GiB", "14.6 minutes on 32 vCPUs, with 20 GiB"]}, {"method": "RPA+ on HSE06's orbitals", "program": "dft", "how": "HSE06's value, plus the change from HSE06 to exact exchange with random-phase correlation and a local short-range correction, evaluated once on HSE06's orbitals. That is for the whole cell of 80 sites at 500 eV, without the cores' correlation, at the one k-point (½, ½, 0).", "known_error": "It missed 18 measured barriers of vacancies in simple salts and oxides by 0.09 eV on average (at worst 0.34 too low). Other k-points moved its change by up to 0.05 eV in five hops in Si and Ge.", "barrier_eV": 4.13, "each_run_with_its_scf": ["19.9 minutes on 32 vCPUs, with 28 GiB", "18.9 minutes on 32 vCPUs, with 28 GiB"]}, {"method": "CCSD(T) embedded in RPA+", "program": "dft", "how": "The value in RPA+ on HSE06's orbitals, plus the change when coupled cluster with singles, doubles and perturbative triples replaces it for a region around the defect, in the same cell and at the same k-point. It keeps about 8 to 11 virtual natural orbitals for each occupied one, with an MP2 correction for more. The rest of the crystal stays in RPA+.", "known_error": "It missed 18 measured barriers of vacancies in simple salts and oxides by 0.09 eV on average (at worst 0.34 too low). A larger region or more virtual orbitals moved it by up to 0.03 eV in five simple closed-shell hops.", "why_null": "It wasn't run, since a region of whole shells, with all the nearest neighbours of the atoms that change, would have over about 48 occupied orbitals, the limit that was set for these machines' memory.", "barrier_eV": null}], "structures": {"about": "r²SCAN's places in the smaller cell, in Å, of the atoms near the change, at the minimum and then at the saddle, where like atoms are paired by nearness.", "unit_cell_ang": [[-5.518, 0.0, 0.0], [0.0, 5.518, 0.0], [2.759, -2.759, -3.914]], "supercell_ang": [[-11.036, 0.0, 0.0], [0.0, 11.036, 0.0], [5.518, -5.518, -7.827]], "atoms": ["Sr 0.00 0.00 0.00 → 1.31 -1.38 0.08", "O 1.28 -1.27 1.89 → 1.35 -1.26 2.32", "O -0.11 -2.84 -0.04 → -0.25 -3.00 -0.14", "O 2.82 0.13 -0.04 → 2.92 0.23 -0.14", "O 1.43 -1.42 -1.99 → 1.47 -1.39 -2.20", "O -0.02 2.66 -0.06 → 0.09 2.73 -0.05", "O -1.26 1.26 1.98 → -1.26 1.27 1.97", "O -2.68 0.05 -0.06 → -2.75 -0.03 -0.05", "O -1.29 -1.33 -2.00 → -1.34 -1.37 -2.11", "O 1.34 1.29 -2.03 → 1.39 1.38 -2.17", "O -1.44 -1.49 1.90 → -1.45 -1.56 1.97", "O 1.50 1.45 1.93 → 1.58 1.50 2.03", "Ti 0.02 -2.73 1.95 → -0.12 -2.86 2.13", "O -1.42 1.43 -2.10 → -1.44 1.45 -2.06", "Ti 2.73 -0.02 1.95 → 2.81 0.09 2.14", "Ti 0.03 -2.74 -1.90 → -0.14 -2.83 -2.05", "Ti 2.74 -0.03 -1.90 → 2.77 0.09 -2.04", "O 1.44 -4.12 1.98 → 1.49 -4.01 1.86", "O 4.12 -1.43 1.96 → 4.07 -1.46 1.84"]}, "run_times": ["r²SCAN relaxation of the crystal, in the DFT code (10 atoms): 13 s on 16 vCPUs (AMD EPYC).", "r²SCAN relaxation, in the DFT code, 4 runs (79 to 269 atoms): 27 to 326 s each on 16 vCPUs (AMD EPYC).", "r²SCAN elastic band, in the DFT code, 2 runs (79 to 269 atoms): 62 to 665 s each on 32 vCPUs (AMD EPYC).", "r²SCAN single point, in the DFT code, 4 runs (79 to 269 atoms): 19 to 279 s each on 16 vCPUs (AMD EPYC).", "HSE06 single point, in the DFT code, 2 runs (79 atoms): 87 to 94 s each on 16 vCPUs (AMD EPYC).", "RPA+ single point on r²SCAN's orbitals, in the DFT code, 2 runs (79 atoms): 879 to 893 s each on 32 vCPUs (AMD EPYC).", "RPA+ single point on HSE06's orbitals, in the DFT code, 2 runs (79 atoms): 1,133 to 1,196 s each on 32 vCPUs (AMD EPYC)."]}